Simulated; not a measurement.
{"material": "P6₃/mmc V₂AlC(0001) on Pnnm FeSe₂(001)", "family": "metals on semiconductors and insulators", "design": {"substrate": "FeSe2", "film": "V2AlC", "fit": 1}, "method": "One abrupt interface between two stoichiometric slabs in vacuum, at 0 K, with the film strained to the substrate. Indices are on the axes of each space group's standard setting. Each crystal was relaxed beforehand in r²SCAN+rVV10 in VASP. The learned potential PET-MAD ranked its faces and endings, and with D3 chose the arrangement, and but for magnetic metals and some other magnets set the film's thinning and inner displacements and each slab's far face, which DFT holds as they are. r²SCAN+rVV10 in our DFT code (PAW, 480 eV, dipole correction) relaxed up to 6 Å on each side of the interface, and the same atoms of each slab alone, for up to three pairs of endings. The values are those of the pair with the highest work of separation less the cost of its two cuts, which is the potential's less what the bare slabs gain in DFT. Band edges are those of the unstrained bulk crystals in HSE06, plus any spin–orbit shift, lined up by the atoms' potentials in each slab's middle, and followed to the interface along any field there. The spin–orbit shifts of FeSe₂ are from r²SCAN in VASP.", "check_against_measurements": {"summary": "The barriers were compared with published measurements on 249 pairs, whatever face was measured and with a pair's two barriers related by its measured gap, and were 0.45 eV off for electrons and 0.53 for holes (root mean square), with the largest misses on wide gaps. Their differences between two substrates under one metal beat predicting none, though for electrons only narrowly without the gaps of over 5 eV, but those between two metals on one substrate didn't: they were 0.44 eV off against 0.38, though 70% of those measured at 0.2 eV or more had the right sign. The works were compared with those of 62 pairs, mostly from liquid drops on ceramics or glass and then raised by 28% (the median by which the solid metals' calculated surface energies exceed their liquids' measured surface tensions), and were 0.76 J/m² too high on average, most of all on nitrides, SiC and diamond, and their differences were worse than predicting none (1.04 against 0.54 J/m²). The dipole is unchecked. Where two metals' barriers were calculated to differ by 0.65 eV or more, the measured difference was typically a third of that, so a ranking of metals is the calculation's, and may not hold in real contacts. The 25 electron barriers that were calculated at 0.6 eV or less, with 1.5 eV or more for holes, were 0.5 eV too low on average. About a fifth of the library was added after this comparison: most of its magnets, ordered alloys and semimetals, every crystal of over 24 atoms, and those with Pr, Nd or a noble gas. Eleven electron barriers with those metals, seven of them Cr's, were then 0.77 eV off, or 0.43 without Cr on BN, which was 2.2 eV too low. Three more were stopped unfinished.", "properties": {"electron barrier": {"bar": "missed, with an error in a change of substrate of 0.63 eV, against a bar of 0.40 and 1.31 for predicting no change", "least_change_taken_as_resolved": "0.65 eV"}, "hole barrier": {"bar": "missed, with an error in a change of substrate of 0.80 eV, against a bar of 0.40 and 1.71 for predicting no change", "least_change_taken_as_resolved": "0.8 eV"}}, "failed": {"a barrier's change between two metals on one substrate": "an error of 0.44 eV, against a bar of 0.40 and 0.38 for predicting no change", "work of separation": "an error in a change of 1.04 J/m², against a bar of 0.45 and 0.54 for predicting no change"}}, "known_limit": "Against measurements of liquid metals on crystals with a gap, this method's works of separation did worse than predicting no change. They are those of ideal, clean faces, and can be many times the measured ones, above all on diamond, SiC and nitrides.", "warnings": ["Nothing tests how far the two crystals would react in time, or whether this interface could be grown. Other faces, endings or oxygen contents can give very different values."], "caution": "Some of these results are doubtful; see the notes after them.", "substrate": {"formula": "FeSe2", "space_group": "Pnnm", "lattice_lengths_A": [4.77, 5.745, 3.572], "face": "(001)", "cells_in_the_ending": 1, "outer_planes_before_relaxing": "FeSe₂, FeSe₂ at 1.8 Å", "on_the_relaxed_bare_face": "each element's outermost atom lies at a depth of 0.0 Å for Se and 0.3 Å for Fe", "hse06_gap_eV": 1.55, "r2scan_rvv10_gap_without_spin_orbit_coupling_eV": 0.79, "spin_orbit_coupling_included": true, "bare_ionisation_energy_eV": 5.61, "bare_electron_affinity_eV": 4.06}, "film": {"formula": "V2AlC", "space_group": "P6_3/mmc", "lattice_lengths_A": [2.88, 2.88, 13.097], "face": "(0001)", "cells_in_the_ending": 1, "outer_planes_before_relaxing": "V, C at 1.1 Å, V at 2.3 Å", "on_the_relaxed_bare_face": "each element's outermost atom lies at a depth of 0.0 Å for V, 1.1 Å for C and 4.4 Å for Al", "note": "The lattice lengths are the unstrained crystal's, and the bare levels the strained film's.", "bare_work_function_eV": 5.0}, "fit": "4 cells of V₂AlC(0001) on 1 of FeSe₂(001), with [1-100] along [100], in 27.4 Å² and 71 atoms; the film is strained by −0.2% and −4.4% in the plane and +1.4% along its normal", "values": {"electron_barrier_eV": 0.66, "hole_barrier_eV": 0.89, "work_of_separation_J_per_m2": 4.15, "shortest_distance_across_A": 2.28, "interface_dipole_eV": 0.28}, "standard_errors": {}, "definitions": {"electron_barrier_eV": "The substrate's conduction edge less the Fermi level.", "hole_barrier_eV": "The Fermi level less the substrate's valence edge.", "work_of_separation_J_per_m2": "The energy to part the interface into two relaxed slabs, with the film still strained.", "shortest_distance_across_A": "The shortest distance between an atom of the substrate and one of the film.", "interface_dipole_eV": "How far joining raises the film's levels against the substrate's, from where a common vacuum level puts them."}, "search": ["the learned potential PET-MAD, with D3's dispersion, relaxed 32 placings of 2 pairs of endings, and has a work of separation of 4.68 J/m² for this one", "FeSe₂ ends, before relaxing and in one cell of its face, in FeSe₂, FeSe₂ at 1.8 Å", "V₂AlC ends, before relaxing and in one cell of its face, in V, C at 1.1 Å, V at 2.3 Å"], "other_endings": [], "bonding": "shortest distance across 2.28 Å (V–Fe, the film's atom first); contacts within 1.17 times their covalent radii and 0.7 Å of both atoms' shortest: V–Fe 10.9 per nm² at 2.28–2.92 Å, V–Se 21.9 per nm² at 2.43–2.66 Å", "structure": {"cell_A": [[4.77, 0.0, 0.0], [0.0, 5.745, 0.0], [0.0, 0.0, 48.0]], "symbols": "Fe Se Se Fe Se Se Fe Se Se Fe Se Se Fe Se Se Fe Se Se Fe Se Se Fe Se Se Fe Se Se Fe Se Se Fe Se Se Fe Se Se Fe Se Se Al V C V Al V C V Al V C V Al V C V Al V C V Al V C V Al V C V Al V C V", "substrate_atoms": 39, "positions_from_the_learned_potential_A": [[0.0, 5.74, 7.01], [3.81, 3.68, 6.71], [0.96, 2.06, 6.72], [2.39, 2.87, 8.5], [1.39, 4.96, 8.56], [3.38, 0.78, 8.57], [0.0, 5.74, 10.31], [3.75, 3.62, 10.3], [1.02, 2.13, 10.3], [2.39, 2.87, 12.09], [1.37, 4.99, 12.09], [3.4, 0.75, 12.09], [0.0, 0.0, 13.88], [3.75, 3.62, 13.88], [1.02, 2.12, 13.88], [2.39, 2.87, 15.66], [1.37, 4.99, 15.66], [3.4, 0.75, 15.66], [0.0, 0.0, 17.45], [3.75, 3.62, 17.45], [1.02, 2.12, 17.45], [2.39, 2.87, 19.23], [1.37, 4.99, 19.23], [3.4, 0.75, 19.23], [0.0, 0.0, 21.02], [3.75, 3.62, 21.02], [1.02, 2.12, 21.02], [2.39, 2.87, 22.8], [1.37, 4.99, 22.8], [3.4, 0.75, 22.8], [0.0, 5.74, 24.59], [3.74, 3.62, 24.59], [1.02, 2.12, 24.59], [2.39, 2.86, 26.34], [1.35, 4.98, 26.36], [3.43, 0.77, 26.36], [4.75, 5.73, 28.13], [3.56, 3.81, 28.22], [1.19, 1.97, 28.25], [1.21, 5.07, 41.29], [0.43, 0.76, 39.08], [4.41, 5.07, 37.94], [1.24, 5.07, 36.78], [0.47, 0.76, 34.61], [1.24, 5.05, 32.44], [4.39, 5.05, 31.31], [0.43, 0.74, 30.24], [1.21, 2.2, 41.29], [0.43, 3.63, 39.08], [4.41, 2.2, 37.94], [1.24, 2.2, 36.78], [0.47, 3.63, 34.61], [1.24, 2.21, 32.45], [4.4, 2.2, 31.29], [0.41, 3.6, 30.12], [3.6, 0.76, 41.29], [2.82, 2.2, 39.08], [2.03, 0.76, 37.94], [3.63, 0.76, 36.78], [2.85, 2.2, 34.61], [3.62, 0.77, 32.46], [2.04, 0.76, 31.32], [2.79, 2.21, 30.16], [3.6, 3.64, 41.29], [2.82, 5.07, 39.08], [2.03, 3.63, 37.94], [3.63, 3.63, 36.78], [2.85, 5.07, 34.61], [3.62, 3.63, 32.45], [2.03, 3.63, 31.27], [2.83, 5.08, 30.16]], "relaxed_positions_A": [[0.0, 5.74, 7.01], [3.81, 3.68, 6.71], [0.96, 2.06, 6.72], [2.39, 2.87, 8.5], [1.39, 4.96, 8.56], [3.38, 0.78, 8.57], [0.0, 5.74, 10.31], [3.75, 3.62, 10.3], [1.02, 2.13, 10.3], [2.39, 2.87, 12.09], [1.37, 4.99, 12.09], [3.4, 0.75, 12.09], [0.0, 0.0, 13.88], [3.75, 3.62, 13.88], [1.02, 2.12, 13.88], [2.39, 2.87, 15.66], [1.37, 4.99, 15.66], [3.4, 0.75, 15.66], [0.0, 0.0, 17.45], [3.75, 3.62, 17.45], [1.02, 2.12, 17.45], [2.39, 2.87, 19.23], [1.37, 4.99, 19.23], [3.4, 0.75, 19.23], [0.0, 0.0, 21.02], [3.75, 3.62, 21.02], [1.02, 2.12, 21.02], [2.39, 2.87, 22.8], [1.37, 4.99, 22.8], [3.4, 0.75, 22.8], [0.01, 5.74, 24.59], [3.75, 3.63, 24.58], [1.03, 2.11, 24.59], [2.4, 2.87, 26.35], [1.35, 4.97, 26.35], [3.44, 0.77, 26.36], [4.77, 5.71, 28.12], [3.55, 3.83, 28.22], [1.2, 1.99, 28.26], [1.19, 5.08, 41.32], [0.41, 0.77, 39.1], [4.39, 5.08, 37.96], [1.22, 5.08, 36.8], [0.44, 0.77, 34.64], [1.21, 5.05, 32.45], [4.36, 5.07, 31.33], [0.37, 0.74, 30.24], [1.19, 2.21, 41.32], [0.41, 3.64, 39.1], [4.39, 2.21, 37.96], [1.22, 2.21, 36.8], [0.44, 3.64, 34.64], [1.21, 2.21, 32.47], [4.37, 2.21, 31.32], [0.37, 3.61, 30.12], [3.57, 0.77, 41.32], [2.79, 2.21, 39.1], [2.0, 0.77, 37.96], [3.6, 0.77, 36.8], [2.83, 2.21, 34.64], [3.59, 0.78, 32.47], [1.99, 0.76, 31.33], [2.75, 2.21, 30.17], [3.57, 3.65, 41.32], [2.79, 5.08, 39.1], [2.0, 3.64, 37.96], [3.6, 3.64, 36.8], [2.83, 5.08, 34.64], [3.59, 3.65, 32.46], [1.99, 3.64, 31.28], [2.78, 5.09, 30.16]], "largest_force_eV_per_A": 0.016}, "notes_on_the_results": {"warnings": ["The slab of FeSe₂ carries a field, by which its levels are put 0.16 eV lower at the interface than in its middle. The values are less sure for that.", "Alone, the slab of FeSe₂ has states deep in its gap, as a face that isn't fully reconstructed does. Its bare levels, the dipole and the work may therefore be far from a real surface's, and so may the line-up where the crystals hardly bond.", "The comparison with measurements had no search of the whole zone, and took every spin–orbit shift from r²SCAN, so it doesn't test how the edges of FeSe₂ are found here."]}, "run_times": ["structure search with the learned potential PET-MAD and D3 (71 atoms): 124 s on 16 vCPUs (Intel Xeon).", "r²SCAN+rVV10 potentials and edges of a bulk crystal in our DFT code (6 atoms): 6 s on 16 vCPUs (AMD EPYC).", "HSE06 band edges of a bulk crystal in our DFT code (6 atoms): 12 s on 16 vCPUs (AMD EPYC).", "r²SCAN+rVV10 relaxation of a slab in our DFT code, 3 runs (32 to 71 atoms): 28 to 567 s each on 16 vCPUs (AMD EPYC, Intel Xeon).", "r²SCAN+rVV10 single point of a slab in our DFT code, 3 runs (32 to 71 atoms): 52 to 316 s each on 16 vCPUs (Intel Xeon).", "HSE06 band edges of FeSe₂, at listed points and over the zone, in our DFT code (6 atoms): 11 s on 16 vCPUs (AMD EPYC)."]}